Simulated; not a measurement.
{"material": "Fm-3m Li₂O(111) on R-3c PrAlO₃(0001)", "family": "junctions of semiconductors and insulators", "design": {"substrate": "PrAlO3", "film": "Li2O", "fit": 1}, "method": "One abrupt interface between two stoichiometric slabs in vacuum, at 0 K, with the film strained to the substrate. Indices are on the axes of each space group's standard setting. Each crystal was relaxed beforehand in r²SCAN+rVV10 in VASP. The learned potential PET-MAD ranked its faces and endings, and with D3 chose the arrangement, and but for magnetic metals and some other magnets set the film's thinning and inner displacements and each slab's far face, which DFT holds as they are. r²SCAN+rVV10 in our DFT code (PAW, 480 eV, dipole correction) relaxed up to 6 Å on each side of the interface, and the same atoms of each slab alone, for up to three pairs of endings. The values are those of the pair with the highest work of separation less the cost of its two cuts, which is the potential's less what the bare slabs gain in DFT. Band edges are those of the unstrained bulk crystals in HSE06, plus any spin–orbit shift from r²SCAN in VASP, lined up by the atoms' potentials in each slab's middle, and followed to the interface along any field there.", "check_against_measurements": {"summary": "The valence offsets were compared with published measurements on 103 pairs, whatever face was measured, and the conduction offsets on 40, many of them derived from measured gaps. They were 0.91 and 0.93 eV off (root mean square). Half of the valence offsets were within 0.38 eV, but 19 missed by over 1 eV, and the worst by 3.9 eV. Sorted afterwards, those with a face that is said to be made neutral by a partly filled plane, or with a warning of a field, did no better than predicting no change, and those with a gap of over 6 eV were about 1.2 eV off. The work and the dipole are unchecked. About a fifth of the library was added after this comparison: most of its magnets, ordered alloys and semimetals, every crystal of over 24 atoms, and those with Pr, Nd or a noble gas.", "properties": {"valence offset": {"bar": "missed, with a mean error in a change of 0.92 eV, against a bar of 0.35 and 1.76 for predicting no change", "least_change_taken_as_resolved": "0.95 eV"}, "conduction offset": {"bar": "missed, with a mean error in a change of 0.70 eV, against a bar of 0.35 and 1.42 for predicting no change", "least_change_taken_as_resolved": "0.95 eV"}}}, "known_limit": "Our DFT code often warns that a k-mesh, which is shifted off Γ, lacks the crystal's symmetry. For 107 bulk crystals with that warning, the HSE06 gaps were within 0.1 eV of VASP's. Its effect on the slabs is untested.", "warnings": ["The 4f electrons of Pr are held in the core, as for a trivalent atom, by pslibrary's PAW files with an added f projector that was set by agreement with VASP.", "In real PrAlO₃, 4f levels can lie inside this gap, which may then be narrower by over 1 eV, with a higher valence edge, and neither code has them.", "Nothing tests how far the two crystals would react in time, or whether this interface could be grown. Other faces, endings or oxygen contents can give very different values."], "caution": "Some of these results are doubtful; see the notes after them.", "substrate": {"formula": "PrAlO3", "space_group": "R-3c", "lattice_lengths_A": [5.335, 5.335, 12.949], "face": "(0001)", "cells_in_the_ending": 2, "outer_planes_before_relaxing": "PrO₃, Al₂ at 1.1 Å, Pr₂O₆ at 2.2 Å", "on_the_relaxed_bare_face": "each element's outermost atom lies at a depth of 0.0 Å for O, 0.3 Å for Pr and 1.4 Å for Al", "hse06_gap_eV": 5.44, "r2scan_rvv10_gap_without_spin_orbit_coupling_eV": 4.48, "spin_orbit_coupling_included": true, "bare_ionisation_energy_eV": 7.48, "bare_electron_affinity_eV": 2.04}, "film": {"formula": "Li2O", "space_group": "Fm-3m", "lattice_lengths_A": [4.565, 4.565, 4.565], "face": "(111)", "cells_in_the_ending": 1, "outer_planes_before_relaxing": "Li, O at 0.7 Å, Li at 1.3 Å, Li at 2.6 Å", "on_the_relaxed_bare_face": "each element's outermost atom lies at a depth of 0.0 Å for Li and 0.7 Å for O", "note": "The lattice lengths are the unstrained crystal's, and the bare levels the strained film's.", "hse06_gap_eV": 6.67, "r2scan_rvv10_gap_without_spin_orbit_coupling_eV": 5.72, "spin_orbit_coupling_included": false, "bare_ionisation_energy_eV": 4.46, "bare_electron_affinity_eV": -2.21}, "fit": "6 cells of Li₂O(111) on 2 of PrAlO₃(0001), with [1-21] along [2-1-10], in 49.3 Å² and 216 atoms; the film is strained by −4.6% and −4.6% in the plane and +2.5% along its normal", "values": {"valence_offset_eV": 2.45, "conduction_offset_eV": 3.67, "work_of_separation_J_per_m2": 0.94, "shortest_distance_across_A": 1.89, "interface_dipole_eV": -0.58, "alignment": "staggered (type II), with the lower conduction edge in PrAlO₃ and the higher valence edge in Li₂O"}, "standard_errors": {}, "definitions": {"valence_offset_eV": "The film's valence edge less the substrate's.", "conduction_offset_eV": "The film's conduction edge less the substrate's.", "work_of_separation_J_per_m2": "The energy to part the interface into two relaxed slabs, with the film still strained.", "shortest_distance_across_A": "The shortest distance between an atom of the substrate and one of the film.", "interface_dipole_eV": "How far joining raises the film's levels against the substrate's, from where a common vacuum level puts them."}, "search": ["the learned potential PET-MAD, with D3's dispersion, relaxed 32 placings, and has a work of separation of 1.08 J/m² for this one", "PrAlO₃(0001) is made neutral by a partly filled outer plane, and ends, before relaxing and in 2 cells of its face, in PrO₃, Al₂ at 1.1 Å, Pr₂O₆ at 2.2 Å", "Li₂O ends, before relaxing and in one cell of its face, in Li, O at 0.7 Å, Li at 1.3 Å, Li at 2.6 Å", "the potential has no spin, and was given La in place of Pr"], "other_endings": [], "bonding": "shortest distance across 1.89 Å (Li–O, the film's atom first); contacts within 1.17 times their covalent radii and 0.7 Å of both atoms' shortest: Li–O 6.1 per nm² at 1.89–2.04 Å, O–Pr 2.0 per nm² at 2.24 Å", "structure": {"cell_A": [[-2.667, 4.62, 0.0], [-8.002, -4.62, 0.0], [0.0, 0.0, 53.76]], "symbols": "Pr O O O Al Al Pr O O O Pr O O O Al Al Pr O O O Pr O O O Al Al Pr O O O Pr O O O Al Al Pr O O O Pr O O O Al Al Pr O O O Pr O O O Al Al Pr O O O Pr O O O Al Al Pr O O O Pr O O O Al Al Pr O O O Pr O O O Al Al O O Pr O Li O Li Li O Li Li O Li Li O Li Li O Li Li O Li Li O Li Li O Li Li O Li Li O Li Li O Li Li O Li Li O Li Li O Li Li O Li Li O Li Li O Li Li O Li Li O Li Li O Li Li O Li Li O Li Li O Li Li O Li Li O Li Li O Li Li O Li Li O Li Li O Li Li O Li Li O Li Li O Li Li O Li Li O Li Li O Li Li O Li Li O Li Li O Li Li O Li Li O Li Li O Li Li O Li", "substrate_atoms": 90, "positions_from_the_learned_potential_A": [[-5.31, -2.93, 7.43], [-9.28, -0.27, 7.73], [-6.57, -0.94, 7.59], [-5.92, 2.59, 7.17], [-5.37, 3.03, 8.71], [-8.03, -1.29, 8.61], [-10.63, -0.01, 9.59], [-4.14, -2.17, 9.64], [-6.77, -2.53, 9.57], [-7.74, -0.01, 9.84], [-5.37, -0.01, 9.67], [-9.31, -2.2, 9.6], [-4.1, 2.16, 9.57], [-2.51, -0.03, 9.51], [-5.36, -3.06, 10.76], [-2.64, 1.53, 10.57], [-2.62, -1.51, 11.85], [-9.27, 0.65, 11.83], [-6.57, 1.02, 11.86], [-5.56, -1.48, 11.76], [-8.05, -1.58, 11.8], [-3.92, 0.62, 11.75], [-1.28, 0.88, 11.79], [-2.81, 3.08, 11.76], [-8.0, -4.62, 12.87], [-5.35, 0.02, 12.88], [-5.33, -3.08, 13.98], [-1.44, -0.58, 13.98], [-4.11, -0.96, 13.98], [-5.11, 1.54, 13.98], [-2.67, 1.54, 13.98], [-6.78, -0.58, 13.98], [-9.45, -0.96, 13.98], [-7.78, -3.08, 13.98], [-5.33, 3.08, 15.06], [-8.0, -1.54, 15.06], [-10.67, -0.0, 16.14], [-6.56, 2.12, 16.14], [-3.89, 2.5, 16.14], [-2.89, -0.0, 16.14], [-5.33, -0.0, 16.14], [-9.23, -2.5, 16.14], [-6.56, -2.12, 16.14], [-8.22, 0.0, 16.14], [-8.0, 1.54, 17.22], [-2.67, 1.54, 17.22], [-5.33, 3.08, 18.29], [-6.78, -3.66, 18.29], [-1.44, 0.58, 18.29], [-2.45, 3.08, 18.29], [-8.0, -1.54, 18.29], [-4.11, 0.96, 18.29], [-6.78, 0.58, 18.29], [-5.11, -1.54, 18.29], [-10.67, -0.0, 19.37], [-5.33, -0.0, 19.37], [-8.0, 1.54, 20.45], [-3.89, 3.66, 20.45], [-9.23, -0.58, 20.45], [-8.22, -3.08, 20.45], [-2.67, 1.54, 20.45], [-6.56, -0.96, 20.45], [-3.89, -0.58, 20.45], [-5.56, 1.54, 20.45], [-5.32, 3.07, 21.54], [-8.0, -1.54, 21.55], [-7.96, -4.59, 22.62], [-4.09, -2.14, 22.69], [-6.73, -2.41, 22.65], [-7.87, 0.0, 22.67], [-5.37, -0.02, 22.57], [-9.4, -2.2, 22.61], [-4.1, 2.08, 22.59], [-2.44, -0.05, 22.66], [-5.37, -3.06, 23.85], [-2.64, 1.51, 23.68], [-5.29, 3.08, 24.76], [-9.36, 0.64, 24.81], [-6.59, 0.92, 24.83], [-5.53, -1.53, 24.96], [-8.05, -1.54, 24.81], [-3.89, 0.58, 24.75], [-1.22, 0.95, 24.85], [-2.89, 3.06, 24.63], [-2.64, 4.39, 25.82], [-5.33, 0.06, 25.68], [-1.41, -0.65, 26.86], [-4.93, 0.62, 27.22], [-2.7, 1.46, 27.04], [-9.35, -1.16, 26.78], [-8.64, -3.36, 46.59], [-7.75, -1.82, 45.92], [-1.53, -0.28, 45.24], [-7.76, -1.82, 43.92], [-1.53, -0.28, 43.23], [-8.64, -3.36, 42.57], [-1.53, -0.28, 41.25], [-8.64, -3.36, 40.57], [-7.76, -1.82, 39.89], [-8.64, -3.36, 38.55], [-7.75, -1.82, 37.87], [-1.53, -0.28, 37.19], [-7.76, -1.82, 35.85], [-1.53, -0.28, 35.17], [-8.64, -3.36, 34.49], [-1.51, -0.31, 33.17], [-8.67, -3.36, 32.49], [-7.77, -1.85, 31.78], [-8.74, -3.32, 30.18], [-10.41, -0.25, 29.77], [-1.42, -0.55, 28.85], [-3.31, -0.28, 46.59], [-2.42, 1.26, 45.92], [-4.2, -1.82, 45.24], [-2.42, 1.26, 43.92], [-4.19, -1.82, 43.23], [-3.31, -0.28, 42.57], [-4.2, -1.82, 41.25], [-3.31, -0.28, 40.57], [-2.42, 1.26, 39.89], [-3.31, -0.28, 38.55], [-2.42, 1.26, 37.87], [-4.2, -1.82, 37.19], [-2.42, 1.26, 35.85], [-4.2, -1.82, 35.17], [-3.31, -0.28, 34.49], [-4.18, -1.82, 33.17], [-3.28, -0.26, 32.51], [-2.41, 1.26, 31.98], [-3.28, -0.24, 30.36], [-5.08, 2.78, 29.83], [-4.22, -1.82, 29.16], [-3.31, 2.8, 46.59], [-10.42, -0.28, 45.92], [-4.2, 1.26, 45.24], [-10.42, -0.28, 43.92], [-4.19, 1.26, 43.23], [-3.31, 2.8, 42.57], [-4.2, 1.26, 41.25], [-3.31, 2.8, 40.57], [-10.42, -0.28, 39.89], [-3.31, 2.8, 38.55], [-10.42, -0.28, 37.87], [-4.2, 1.26, 37.19], [-10.42, -0.28, 35.85], [-4.2, 1.26, 35.17], [-3.31, 2.8, 34.49], [-4.22, 1.27, 33.17], [-3.29, 2.79, 32.48], [-10.47, -0.25, 31.72], [-3.24, 2.73, 30.29], [-2.46, 1.24, 29.27], [-4.66, 1.14, 29.0], [-5.98, -1.82, 46.59], [-5.09, -0.28, 45.92], [-6.86, -3.36, 45.24], [-5.09, -0.28, 43.92], [-6.86, -3.36, 43.23], [-5.98, -1.82, 42.57], [-6.87, -3.36, 41.25], [-5.98, -1.82, 40.57], [-5.09, -0.28, 39.89], [-5.98, -1.82, 38.55], [-5.09, -0.28, 37.87], [-6.87, -3.36, 37.19], [-5.09, -0.28, 35.85], [-6.87, -3.36, 35.17], [-5.98, -1.82, 34.49], [-6.89, -3.37, 33.16], [-5.99, -1.83, 32.53], [-5.06, -0.29, 31.84], [-5.98, -1.82, 30.54], [-7.74, 1.26, 29.85], [-6.81, -3.31, 29.14], [-5.98, 1.26, 46.59], [-5.09, 2.8, 45.92], [-6.86, -0.28, 45.24], [-5.09, 2.8, 43.92], [-6.86, -0.28, 43.23], [-5.98, 1.26, 42.57], [-6.87, -0.28, 41.25], [-5.98, 1.26, 40.57], [-5.09, 2.8, 39.89], [-5.98, 1.26, 38.55], [-5.09, 2.8, 37.87], [-6.87, -0.28, 37.19], [-5.09, 2.8, 35.85], [-6.87, -0.28, 35.17], [-5.98, 1.26, 34.49], [-6.87, -0.29, 33.16], [-5.98, 1.27, 32.54], [-5.05, 2.83, 31.76], [-6.01, 1.25, 30.6], [-5.1, -0.31, 29.98], [-6.79, -0.25, 29.13], [-8.64, -0.28, 46.59], [-7.75, 1.26, 45.92], [-9.53, -1.82, 45.24], [-7.76, 1.26, 43.92], [-9.53, -1.82, 43.23], [-8.64, -0.28, 42.57], [-9.53, -1.82, 41.25], [-8.64, -0.28, 40.57], [-7.76, 1.26, 39.89], [-8.64, -0.28, 38.55], [-7.75, 1.26, 37.87], [-9.53, -1.82, 37.19], [-7.76, 1.26, 35.85], [-9.53, -1.82, 35.17], [-8.64, -0.28, 34.49], [-9.53, -1.78, 33.16], [-8.65, -0.28, 32.5], [-7.77, 1.27, 31.85], [-8.62, -0.26, 30.53], [-7.74, -1.78, 29.78], [-9.22, -1.29, 28.75]], "relaxed_positions_A": [[-5.31, -2.93, 7.43], [-9.28, -0.27, 7.73], [-6.57, -0.94, 7.59], [-5.92, 2.59, 7.17], [-5.37, 3.03, 8.71], [-8.03, -1.29, 8.61], [-10.63, -0.01, 9.59], [-4.14, -2.17, 9.64], [-6.77, -2.53, 9.57], [-7.74, -0.01, 9.84], [-5.37, -0.01, 9.67], [-9.31, -2.2, 9.6], [-4.1, 2.16, 9.57], [-2.51, -0.03, 9.51], [-5.36, -3.06, 10.76], [-2.64, 1.53, 10.57], [-2.62, -1.51, 11.85], [-9.27, 0.65, 11.83], [-6.57, 1.02, 11.86], [-5.56, -1.48, 11.76], [-8.05, -1.58, 11.8], [-3.92, 0.62, 11.75], [-1.28, 0.88, 11.79], [-2.81, 3.08, 11.76], [-8.0, -4.62, 12.87], [-5.35, 0.02, 12.88], [-5.33, -3.08, 13.98], [-1.44, -0.58, 13.98], [-4.11, -0.96, 13.98], [-5.11, 1.54, 13.98], [-2.67, 1.54, 13.98], [-6.78, -0.58, 13.98], [-9.45, -0.96, 13.98], [-7.78, -3.08, 13.98], [-5.33, 3.08, 15.06], [-8.0, -1.54, 15.06], [-10.67, 0.0, 16.14], [-6.56, 2.12, 16.14], [-3.89, 2.5, 16.14], [-2.89, 0.0, 16.14], [-5.33, 0.0, 16.14], [-9.23, -2.5, 16.14], [-6.56, -2.12, 16.14], [-8.22, 0.0, 16.14], [-8.0, 1.54, 17.22], [-2.67, 1.54, 17.22], [-5.33, 3.08, 18.29], [-6.78, -3.66, 18.29], [-1.44, 0.58, 18.29], [-2.45, 3.08, 18.29], [-8.0, -1.54, 18.29], [-4.11, 0.96, 18.29], [-6.78, 0.58, 18.29], [-5.11, -1.54, 18.29], [-10.67, 0.0, 19.37], [-5.33, 0.0, 19.37], [-8.0, 1.54, 20.45], [-3.89, 3.66, 20.45], [-9.23, -0.58, 20.45], [-8.22, -3.08, 20.45], [-2.67, 1.54, 20.45], [-6.56, -0.96, 20.45], [-3.89, -0.58, 20.45], [-5.56, 1.54, 20.45], [-5.32, 3.07, 21.54], [-8.0, -1.54, 21.54], [-7.95, -4.59, 22.61], [-4.12, -2.11, 22.66], [-6.74, -2.45, 22.63], [-7.83, 0.0, 22.65], [-5.38, -0.03, 22.56], [-9.42, -2.16, 22.59], [-4.11, 2.04, 22.57], [-2.39, -0.05, 22.64], [-5.36, -3.06, 23.82], [-2.63, 1.5, 23.66], [-5.27, 3.08, 24.73], [-9.33, 0.61, 24.77], [-6.54, 0.96, 24.76], [-5.58, -1.51, 24.93], [-8.05, -1.53, 24.77], [-3.86, 0.52, 24.73], [-1.18, 0.98, 24.82], [-2.91, 3.06, 24.58], [-2.64, 4.37, 25.79], [-5.33, 0.07, 25.66], [-1.44, -0.65, 26.8], [-4.94, 0.72, 27.16], [-2.68, 1.43, 27.01], [-9.37, -1.19, 26.74], [-8.65, -3.36, 46.65], [-7.76, -1.82, 45.98], [-1.54, -0.28, 45.3], [-7.76, -1.82, 43.97], [-1.53, -0.28, 43.29], [-8.65, -3.36, 42.63], [-1.54, -0.28, 41.31], [-8.65, -3.36, 40.62], [-7.76, -1.82, 39.94], [-8.65, -3.36, 38.61], [-7.76, -1.82, 37.92], [-1.54, -0.28, 37.24], [-7.76, -1.82, 35.91], [-1.54, -0.28, 35.22], [-8.65, -3.36, 34.54], [-1.51, -0.3, 33.21], [-8.67, -3.36, 32.51], [-7.78, -1.86, 31.8], [-8.76, -3.32, 30.19], [-10.43, -0.25, 29.75], [-1.45, -0.54, 28.83], [-3.32, -0.28, 46.65], [-2.42, 1.26, 45.98], [-4.2, -1.82, 45.3], [-2.43, 1.26, 43.97], [-4.2, -1.82, 43.29], [-3.32, -0.28, 42.63], [-4.21, -1.82, 41.31], [-3.32, -0.28, 40.62], [-2.43, 1.26, 39.94], [-3.32, -0.28, 38.61], [-2.43, 1.26, 37.92], [-4.21, -1.82, 37.24], [-2.43, 1.26, 35.91], [-4.2, -1.82, 35.22], [-3.32, -0.28, 34.54], [-4.19, -1.81, 33.2], [-3.29, -0.26, 32.53], [-2.42, 1.26, 32.01], [-3.28, -0.23, 30.36], [-5.1, 2.79, 29.83], [-4.23, -1.82, 29.17], [-3.32, 2.8, 46.65], [-10.43, -0.28, 45.98], [-4.2, 1.26, 45.3], [-10.43, -0.28, 43.97], [-4.2, 1.26, 43.29], [-3.32, 2.8, 42.63], [-4.21, 1.26, 41.31], [-3.32, 2.8, 40.62], [-10.43, -0.28, 39.94], [-3.32, 2.8, 38.61], [-10.43, -0.28, 37.92], [-4.21, 1.26, 37.24], [-10.43, -0.28, 35.91], [-4.2, 1.26, 35.22], [-3.32, 2.8, 34.54], [-4.23, 1.27, 33.21], [-3.3, 2.79, 32.49], [-10.48, -0.25, 31.75], [-3.25, 2.73, 30.3], [-2.46, 1.25, 29.23], [-4.65, 1.16, 28.98], [-5.98, -1.82, 46.65], [-5.09, -0.28, 45.98], [-6.87, -3.36, 45.3], [-5.09, -0.28, 43.97], [-6.87, -3.36, 43.29], [-5.98, -1.82, 42.63], [-6.87, -3.36, 41.31], [-5.98, -1.82, 40.62], [-5.09, -0.28, 39.94], [-5.98, -1.82, 38.61], [-5.09, -0.28, 37.92], [-6.87, -3.36, 37.24], [-5.09, -0.28, 35.91], [-6.87, -3.36, 35.22], [-5.98, -1.82, 34.54], [-6.89, -3.37, 33.19], [-5.99, -1.83, 32.54], [-5.06, -0.29, 31.86], [-5.99, -1.81, 30.54], [-7.75, 1.26, 29.85], [-6.82, -3.32, 29.14], [-5.98, 1.26, 46.65], [-5.09, 2.8, 45.98], [-6.87, -0.28, 45.3], [-5.09, 2.8, 43.97], [-6.87, -0.28, 43.29], [-5.98, 1.26, 42.63], [-6.87, -0.28, 41.31], [-5.98, 1.26, 40.62], [-5.09, 2.8, 39.94], [-5.98, 1.26, 38.61], [-5.09, 2.8, 37.92], [-6.87, -0.28, 37.24], [-5.09, 2.8, 35.91], [-6.87, -0.28, 35.22], [-5.98, 1.26, 34.54], [-6.88, -0.29, 33.19], [-5.98, 1.27, 32.55], [-5.06, 2.83, 31.79], [-6.01, 1.26, 30.61], [-5.1, -0.3, 29.96], [-6.8, -0.24, 29.13], [-8.65, -0.28, 46.65], [-7.76, 1.26, 45.98], [-9.54, -1.82, 45.3], [-7.76, 1.26, 43.97], [-9.54, -1.82, 43.29], [-8.65, -0.28, 42.63], [-9.54, -1.82, 41.31], [-8.65, -0.28, 40.62], [-7.76, 1.26, 39.94], [-8.65, -0.28, 38.61], [-7.76, 1.26, 37.92], [-9.54, -1.82, 37.24], [-7.76, 1.26, 35.91], [-9.54, -1.82, 35.22], [-8.65, -0.28, 34.54], [-9.53, -1.78, 33.19], [-8.66, -0.28, 32.5], [-7.77, 1.27, 31.87], [-8.64, -0.27, 30.53], [-7.75, -1.79, 29.76], [-9.25, -1.32, 28.73]], "largest_force_eV_per_A": 0.029}, "notes_on_the_results": {"warnings": ["PrAlO₃'s bare levels, and so the dipole, are those of its partly filled plane, and may be far from a real surface's. So may the line-up, where the crystals hardly bond."]}, "run_times": ["structure search with the learned potential PET-MAD and D3 (216 atoms): 433 s on 16 vCPUs (AMD EPYC).", "r²SCAN+rVV10 potentials and edges of a bulk crystal in our DFT code, 2 runs (3 to 10 atoms): 4 to 10 s each on 16 vCPUs (AMD EPYC).", "HSE06 band edges of a bulk crystal in our DFT code (10 atoms): 59 s on 16 vCPUs (AMD EPYC).", "HSE06 band edges of a bulk crystal in our DFT code (3 atoms): 4 s on 16 vCPUs (AMD EPYC).", "r²SCAN+rVV10 relaxation of a slab in our DFT code, 3 runs (90 to 216 atoms): 134 to 1,383 s each on 16 vCPUs (Intel Xeon).", "r²SCAN+rVV10 single point of a slab in our DFT code, 3 runs (90 to 216 atoms): 34 to 349 s each on 16 vCPUs (Intel Xeon)."]}